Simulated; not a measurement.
{"material": "P4mm BaTiO₃(100) on P2₁/c Ag₂SiS₃(001)", "family": "junctions of semiconductors and insulators", "design": {"substrate": "Ag2SiS3", "film": "BaTiO3", "fit": 1}, "method": "One abrupt interface between two stoichiometric slabs in vacuum, at 0 K, with the film strained to the substrate. Indices are on the axes of each space group's standard setting. Each crystal was relaxed beforehand in r²SCAN+rVV10 in VASP. The learned potential PET-MAD ranked its faces and endings, and with D3 chose the arrangement, and but for magnetic metals and some other magnets set the film's thinning and inner displacements and each slab's far face, which DFT holds as they are. r²SCAN+rVV10 in our DFT code (PAW, 480 eV, dipole correction) relaxed up to 6 Å on each side of the interface, and the same atoms of each slab alone, for up to three pairs of endings. The values are those of the pair with the highest work of separation less the cost of its two cuts, which is the potential's less what the bare slabs gain in DFT. Band edges are those of the unstrained bulk crystals in HSE06, plus any spin–orbit shift from r²SCAN in VASP, lined up by the atoms' potentials in each slab's middle, and followed to the interface along any field there.", "check_against_measurements": {"summary": "The valence offsets were compared with published measurements on 103 pairs, whatever face was measured, and the conduction offsets on 40, many of them derived from measured gaps. They were 0.91 and 0.93 eV off (root mean square). Half of the valence offsets were within 0.38 eV, but 19 missed by over 1 eV, and the worst by 3.9 eV. Sorted afterwards, those with a face that is said to be made neutral by a partly filled plane, or with a warning of a field, did no better than predicting no change, and those with a gap of over 6 eV were about 1.2 eV off. The work and the dipole are unchecked. About a fifth of the library was added after this comparison: most of its magnets, ordered alloys and semimetals, every crystal of over 24 atoms, and those with Pr, Nd or a noble gas.", "properties": {"valence offset": {"bar": "missed, with a mean error in a change of 0.92 eV, against a bar of 0.35 and 1.76 for predicting no change", "least_change_taken_as_resolved": "0.95 eV"}, "conduction offset": {"bar": "missed, with a mean error in a change of 0.70 eV, against a bar of 0.35 and 1.42 for predicting no change", "least_change_taken_as_resolved": "0.95 eV"}}}, "warnings": ["Nothing tests how far the two crystals would react in time, or whether this interface could be grown. Other faces, endings or oxygen contents can give very different values."], "caution": "Some of these results are doubtful; see the notes after them.", "substrate": {"formula": "Ag2SiS3", "space_group": "P2_1/c", "lattice_lengths_A": [6.587, 6.612, 13.043], "face": "(001)", "cells_in_the_ending": 1, "outer_planes_before_relaxing": "Ag, S₂ at 1.1 Å, Ag at 1.6 Å, Si₂S at 2.8 Å (the cut goes through a plane of Ag₂, and leaves it partly filled, with Ag)", "on_the_relaxed_bare_face": "each element's outermost atom lies at a depth of 0.0 Å for Ag, 0.2 Å for S and 2.0 Å for Si", "hse06_gap_eV": 2.51, "r2scan_rvv10_gap_without_spin_orbit_coupling_eV": 1.82, "spin_orbit_coupling_included": true, "bare_ionisation_energy_eV": 6.14, "bare_electron_affinity_eV": 3.63}, "film": {"formula": "BaTiO3", "space_group": "P4mm", "lattice_lengths_A": [3.976, 3.976, 4.038], "face": "(100)", "cells_in_the_ending": 1, "outer_planes_before_relaxing": "TiO₂, BaO at 2.0 Å", "on_the_relaxed_bare_face": "each element's outermost atom lies at a depth of 0.0 Å for O, 0.1 Å for Ti and 1.8 Å for Ba", "note": "The lattice lengths are the unstrained crystal's, and the bare levels the strained film's.", "hse06_gap_eV": 3.28, "r2scan_rvv10_gap_without_spin_orbit_coupling_eV": 2.21, "spin_orbit_coupling_included": true, "bare_ionisation_energy_eV": 7.21, "bare_electron_affinity_eV": 3.92}, "fit": "5 cells of BaTiO₃(100) on 2 of Ag₂SiS₃(001), with [012] along [110], in 87.1 Å² and 221 atoms; the film is strained by +4.8% and +3.5% in the plane and −2.5% along its normal", "values": {"valence_offset_eV": -1.91, "conduction_offset_eV": -1.13, "work_of_separation_J_per_m2": 0.62, "shortest_distance_across_A": 2.38, "interface_dipole_eV": -0.84, "alignment": "staggered (type II), with the lower conduction edge in BaTiO₃ and the higher valence edge in Ag₂SiS₃"}, "standard_errors": {"work_of_separation_J_per_m2": 0.01, "valence_offset_eV": 1.14, "conduction_offset_eV": 1.14, "interface_dipole_eV": 0.43, "shortest_distance_across_A": 0.14}, "definitions": {"valence_offset_eV": "The film's valence edge less the substrate's.", "conduction_offset_eV": "The film's conduction edge less the substrate's.", "work_of_separation_J_per_m2": "The energy to part the interface into two relaxed slabs, with the film still strained.", "shortest_distance_across_A": "The shortest distance between an atom of the substrate and one of the film.", "interface_dipole_eV": "How far joining raises the film's levels against the substrate's, from where a common vacuum level puts them.", "standard_errors": "Rough allowances for tied endings, a field in a slab, charge in r²SCAN's bands or a semimetal's gap on the k-mesh. They aren't statistical, and leave out the method's own error."}, "search": ["the learned potential PET-MAD, with D3's dispersion, relaxed 128 placings of 4 pairs of endings, and has a work of separation of 0.65 J/m² for this one", "Ag₂SiS₃ ends, before relaxing and in one cell of its face, in Ag, S₂ at 1.1 Å, Ag at 1.6 Å, Si₂S at 2.8 Å (the cut goes through a plane of Ag₂, and leaves it partly filled, with Ag)", "BaTiO₃ ends, before relaxing and in one cell of its face, in TiO₂, BaO at 2.0 Å"], "other_endings": ["in the same DFT with BaTiO₃ ending in BaO, TiO₂ at 2.0 Å, which ranks 0.02 J/m² behind: valence offset +0.36 eV, conduction offset +1.14 eV, dipole −1.70 eV and work of separation 0.61 J/m², with a bare ionisation energy of 4.08 eV for BaTiO₃ and O–Ag nearest across (its joined cell's furthest atom, of Ag, moved 2.28 Å; less sure, for a rearranged joined cell and a slab that may have changed form)", "in the same DFT with Ag₂SiS₃ ending in Ag, S₂ at 1.2 Å, Ag at 1.7 Å, Si₂S at 2.8 Å (the cut goes through a plane of Ag₂, and leaves it partly filled, with Ag) and BaTiO₃ ending in BaO, TiO₂ at 2.0 Å, which ranks 0.02 J/m² behind: valence offset +0.37 eV, conduction offset +1.15 eV, dipole −1.68 eV and work of separation 0.60 J/m², with a bare ionisation energy of 6.13 eV for Ag₂SiS₃, a bare ionisation energy of 4.08 eV for BaTiO₃ and O–Ag nearest across (its joined cell's furthest atom, of Ag, moved 2.37 Å; less sure, for a rearranged joined cell and a slab that may have changed form)", "another pair of endings ties with the first, in this ranking or in the potential's alone, so its values could have come first"], "bonding": "shortest distance across 2.38 Å (O–Ag, the film's atom first); contacts within 1.17 times their covalent radii and 0.7 Å of both atoms' shortest: O–Ag 2.3 per nm² at 2.38–2.42 Å, Ti–S 4.6 per nm² at 2.60–2.70 Å, Ti–Ag 1.1 per nm² at 3.11 Å", "structure": {"cell_A": [[6.587, 6.612, 0.0], [-6.587, 6.612, 0.0], [0.0, 0.0, 53.76]], "symbols": "Ag S S Ag S Si Si S Ag S S Ag Ag S S Ag S Si Si S Ag S S Ag Ag S S Ag S Si Si S Ag S S Ag Ag S S Ag S Si Si S Ag S S Ag Ag S S Ag S Si Si S Ag S S Ag Ag S S Ag S Si Si S Ag S S Ag Ag S S Ag S Si Si S Ag S S Ag Ag S S Ag S Si Si S Ag S S Ag Ba O Ti O O Ba O Ti O O Ba O Ti O O Ba O Ti O O Ba O Ti O O Ba O Ti O O Ba O Ti O O Ba O Ti O O Ba O Ti O O Ba O Ti O O Ba O Ti O O Ba O Ti O O Ba O Ti O O Ba O Ti O O Ba O Ti O O Ba O Ti O O Ba O Ti O O Ba O Ti O O Ba O Ti O O Ba O Ti O O Ba O Ti O O Ba O Ti O O Ba O Ti O O Ba O Ti O O Ba O Ti O O", "substrate_atoms": 96, "positions_from_the_learned_potential_A": [[-2.28, 9.83, 6.52], [-0.42, 8.3, 6.68], [2.57, 4.85, 6.65], [0.42, 3.92, 7.52], [-3.49, 7.8, 8.31], [-1.31, 7.68, 8.48], [3.23, 5.64, 8.47], [5.39, 5.54, 8.75], [1.72, 2.58, 9.89], [-0.69, 8.62, 10.25], [2.27, 5.0, 10.23], [-2.39, 10.14, 11.38], [-5.78, 6.83, 11.42], [-3.85, 8.29, 12.51], [-0.91, 11.93, 12.56], [3.27, 5.88, 13.04], [-0.4, 8.79, 14.0], [1.76, 2.28, 14.26], [-0.29, 10.94, 14.3], [1.87, 4.44, 14.56], [-1.81, 7.34, 15.52], [-4.22, 7.91, 16.0], [-1.28, 11.55, 16.05], [0.66, 6.39, 17.15], [-2.73, 9.69, 17.18], [-0.8, 8.24, 18.28], [2.14, 4.6, 18.33], [-0.27, 10.65, 18.81], [-3.94, 7.74, 19.77], [-1.78, 7.64, 20.03], [2.76, 5.59, 20.07], [4.92, 5.48, 20.32], [1.24, 2.57, 21.29], [-1.17, 8.62, 21.76], [1.77, 4.98, 21.82], [-2.88, 10.14, 22.91], [-6.27, 6.83, 22.94], [-4.05, 8.01, 23.89], [-1.35, 11.86, 24.09], [3.49, 6.88, 24.68], [-1.3, 9.08, 26.04], [1.6, 2.21, 25.55], [-0.95, 11.2, 26.05], [1.55, 4.37, 25.75], [-2.11, 6.65, 27.86], [-4.31, 7.92, 27.35], [4.49, 5.81, 27.34], [1.89, 4.79, 28.21], [-2.28, 3.22, 6.52], [-0.42, 1.69, 6.68], [-4.02, 4.85, 6.65], [0.42, 10.53, 7.52], [3.1, 7.8, 8.31], [5.28, 7.68, 8.48], [-3.35, 5.64, 8.47], [-1.2, 5.54, 8.75], [1.72, 9.19, 9.89], [-0.69, 2.01, 10.25], [-4.32, 5.0, 10.23], [-2.39, 3.53, 11.38], [0.81, 6.83, 11.42], [2.74, 8.29, 12.51], [-0.91, 5.32, 12.56], [-3.32, 5.88, 13.04], [-0.4, 2.18, 14.0], [1.76, 8.89, 14.26], [-0.29, 4.33, 14.3], [1.87, 11.05, 14.56], [4.78, 7.34, 15.52], [2.37, 7.91, 16.0], [-1.28, 4.94, 16.05], [-5.93, 6.39, 17.15], [-2.73, 3.08, 17.18], [-0.8, 1.63, 18.28], [-4.45, 4.6, 18.33], [-0.27, 4.04, 18.81], [2.65, 7.74, 19.77], [4.81, 7.64, 20.03], [-3.83, 5.59, 20.07], [-1.67, 5.48, 20.32], [1.24, 9.19, 21.29], [-1.17, 2.01, 21.76], [-4.81, 4.98, 21.82], [-2.88, 3.53, 22.91], [0.32, 6.83, 22.94], [1.83, 8.57, 24.23], [-1.41, 5.26, 24.15], [-3.68, 5.75, 25.21], [-0.53, 1.93, 25.31], [0.84, 8.97, 26.05], [-0.6, 4.05, 25.62], [1.18, 11.08, 26.61], [3.58, 8.68, 27.6], [1.38, 7.51, 27.44], [-1.71, 4.21, 27.41], [-0.03, 0.6, 28.02], [2.93, 8.86, 47.16], [-0.91, 3.34, 47.24], [-1.05, 3.62, 45.4], [-0.35, 5.35, 45.38], [-2.86, 4.1, 45.38], [2.95, 8.83, 43.4], [-0.92, 3.36, 43.41], [-1.05, 3.64, 41.49], [-0.34, 5.31, 41.49], [-2.84, 4.07, 41.49], [2.95, 8.83, 39.55], [-0.93, 3.36, 39.55], [-1.05, 3.64, 37.61], [-0.34, 5.31, 37.61], [-2.84, 4.07, 37.61], [2.95, 8.83, 35.67], [-0.93, 3.36, 35.67], [-1.06, 3.67, 33.76], [-0.34, 5.34, 33.74], [-2.83, 4.09, 33.76], [2.99, 8.84, 31.8], [-0.93, 3.33, 31.86], [-1.06, 3.65, 29.97], [-0.25, 5.22, 29.94], [-2.84, 4.08, 30.02], [-2.34, 6.22, 47.16], [0.4, 7.31, 47.24], [0.27, 7.59, 45.4], [0.97, 9.32, 45.38], [-1.54, 8.06, 45.38], [-2.32, 6.19, 43.4], [0.39, 7.32, 43.41], [0.27, 7.61, 41.49], [0.98, 9.28, 41.49], [-1.52, 8.04, 41.49], [-2.32, 6.18, 39.55], [0.39, 7.33, 39.55], [0.27, 7.61, 37.61], [0.98, 9.28, 37.61], [-1.52, 8.04, 37.61], [-2.32, 6.18, 35.67], [0.39, 7.33, 35.67], [0.27, 7.62, 33.74], [0.98, 9.3, 33.75], [-1.51, 8.04, 33.71], [-2.26, 6.22, 31.69], [0.45, 7.38, 31.79], [0.47, 7.71, 29.88], [1.08, 9.4, 29.96], [-1.28, 7.91, 29.68], [-1.02, 10.19, 47.16], [1.72, 11.27, 47.24], [1.59, 11.55, 45.4], [-4.3, 6.67, 45.38], [-0.22, 12.03, 45.38], [-1.01, 10.16, 43.4], [1.71, 11.29, 43.41], [1.58, 11.57, 41.49], [-4.29, 6.63, 41.49], [-0.2, 12.01, 41.49], [-1.0, 10.15, 39.55], [1.71, 11.3, 39.55], [1.58, 11.57, 37.61], [-4.29, 6.63, 37.61], [-0.2, 12.01, 37.61], [-1.0, 10.15, 35.67], [1.71, 11.3, 35.67], [1.57, 11.58, 33.78], [-4.31, 6.66, 33.76], [-0.21, 12.0, 33.75], [-1.08, 10.09, 31.64], [1.7, 11.33, 31.85], [1.6, 11.52, 30.03], [-4.26, 6.61, 29.92], [-0.14, 12.0, 29.92], [0.29, 0.93, 47.16], [-3.55, 8.63, 47.24], [-3.68, 8.91, 45.4], [3.61, 4.03, 45.38], [1.1, 2.77, 45.38], [0.31, 0.9, 43.4], [-3.56, 8.65, 43.41], [-3.69, 8.93, 41.49], [3.61, 3.99, 41.49], [1.11, 2.75, 41.49], [0.32, 0.89, 39.55], [-3.56, 8.65, 39.55], [-3.69, 8.93, 37.61], [3.61, 3.99, 37.61], [1.11, 2.75, 37.61], [0.32, 0.89, 35.67], [-3.56, 8.65, 35.67], [-3.7, 8.91, 33.75], [3.62, 3.97, 33.72], [1.13, 2.75, 33.75], [0.28, 0.85, 31.81], [-3.62, 8.62, 31.76], [-3.95, 8.81, 29.89], [3.44, 3.8, 29.78], [0.92, 2.67, 29.9], [1.61, 4.9, 47.16], [4.36, 5.98, 47.24], [4.22, 6.27, 45.4], [4.92, 7.99, 45.38], [2.41, 6.74, 45.38], [1.63, 4.87, 43.4], [4.35, 6.0, 43.41], [4.22, 6.28, 41.49], [4.93, 7.96, 41.49], [2.43, 6.72, 41.49], [1.63, 4.86, 39.55], [4.34, 6.01, 39.55], [4.22, 6.28, 37.61], [4.93, 7.96, 37.61], [2.43, 6.72, 37.61], [1.63, 4.86, 35.67], [4.34, 6.01, 35.67], [4.22, 6.25, 33.77], [4.92, 7.93, 33.75], [2.45, 6.69, 33.74], [1.64, 4.85, 31.78], [4.38, 5.97, 31.77], [4.26, 6.27, 29.93], [4.92, 7.95, 29.84], [2.49, 6.63, 29.92]], "relaxed_positions_A": [[-2.28, 9.83, 6.52], [-0.42, 8.3, 6.68], [2.57, 4.85, 6.65], [0.42, 3.92, 7.52], [-3.49, 7.8, 8.31], [-1.31, 7.68, 8.48], [3.23, 5.64, 8.47], [5.39, 5.54, 8.75], [1.72, 2.58, 9.89], [-0.69, 8.62, 10.25], [2.27, 5.0, 10.23], [-2.39, 10.14, 11.38], [-5.78, 6.83, 11.42], [-3.85, 8.29, 12.51], [-0.91, 11.93, 12.56], [3.27, 5.88, 13.04], [-0.4, 8.79, 14.0], [1.76, 2.28, 14.26], [-0.29, 10.94, 14.3], [1.87, 4.44, 14.56], [-1.81, 7.34, 15.52], [-4.22, 7.91, 16.0], [-1.28, 11.55, 16.05], [0.66, 6.39, 17.15], [-2.73, 9.69, 17.18], [-0.8, 8.24, 18.28], [2.14, 4.6, 18.33], [-0.27, 10.65, 18.81], [-3.94, 7.74, 19.77], [-1.78, 7.64, 20.03], [2.76, 5.59, 20.07], [4.92, 5.48, 20.32], [1.24, 2.57, 21.29], [-1.17, 8.62, 21.76], [1.77, 4.98, 21.82], [-2.88, 10.14, 22.91], [-6.27, 6.83, 22.94], [-4.07, 8.03, 23.9], [-1.35, 11.86, 24.08], [3.44, 6.82, 24.7], [-1.3, 9.06, 26.04], [1.58, 2.21, 25.57], [-0.96, 11.2, 26.05], [1.54, 4.39, 25.75], [-2.13, 6.69, 27.83], [-4.35, 7.92, 27.38], [4.48, 5.81, 27.33], [1.87, 4.79, 28.21], [-2.28, 3.22, 6.52], [-0.42, 1.69, 6.68], [-4.02, 4.85, 6.65], [0.42, 10.53, 7.52], [3.1, 7.8, 8.31], [5.28, 7.68, 8.48], [-3.35, 5.64, 8.47], [-1.2, 5.54, 8.75], [1.72, 9.19, 9.89], [-0.69, 2.01, 10.25], [-4.32, 5.0, 10.23], [-2.39, 3.53, 11.38], [0.81, 6.83, 11.42], [2.74, 8.29, 12.51], [-0.91, 5.32, 12.56], [-3.32, 5.88, 13.04], [-0.4, 2.18, 14.0], [1.76, 8.89, 14.26], [-0.29, 4.33, 14.3], [1.87, 11.05, 14.56], [4.78, 7.34, 15.52], [2.37, 7.91, 16.0], [-1.28, 4.94, 16.05], [-5.93, 6.39, 17.15], [-2.73, 3.08, 17.18], [-0.8, 1.63, 18.28], [-4.45, 4.6, 18.33], [-0.27, 4.04, 18.81], [2.65, 7.74, 19.77], [4.81, 7.64, 20.03], [-3.83, 5.59, 20.07], [-1.67, 5.48, 20.32], [1.24, 9.19, 21.29], [-1.17, 2.01, 21.76], [-4.81, 4.98, 21.82], [-2.88, 3.53, 22.91], [0.32, 6.83, 22.94], [1.84, 8.56, 24.22], [-1.43, 5.29, 24.15], [-3.79, 5.7, 25.05], [-0.56, 1.95, 25.3], [0.84, 8.96, 26.05], [-0.62, 4.07, 25.63], [1.18, 11.08, 26.59], [3.6, 8.72, 27.64], [1.42, 7.53, 27.46], [-1.71, 4.25, 27.43], [-0.05, 0.59, 28.02], [2.93, 8.87, 47.16], [-0.91, 3.34, 47.24], [-1.04, 3.62, 45.39], [-0.35, 5.35, 45.38], [-2.86, 4.1, 45.38], [2.95, 8.84, 43.4], [-0.92, 3.36, 43.41], [-1.05, 3.64, 41.49], [-0.34, 5.31, 41.49], [-2.84, 4.08, 41.49], [2.95, 8.83, 39.55], [-0.93, 3.37, 39.55], [-1.05, 3.64, 37.61], [-0.34, 5.31, 37.61], [-2.84, 4.08, 37.61], [2.95, 8.83, 35.67], [-0.93, 3.37, 35.67], [-1.06, 3.67, 33.75], [-0.34, 5.34, 33.73], [-2.84, 4.09, 33.75], [3.0, 8.83, 31.79], [-0.94, 3.34, 31.85], [-1.05, 3.68, 29.97], [-0.24, 5.25, 29.95], [-2.83, 4.09, 30.02], [-2.34, 6.22, 47.16], [0.4, 7.31, 47.24], [0.27, 7.59, 45.39], [0.97, 9.32, 45.38], [-1.54, 8.07, 45.38], [-2.32, 6.19, 43.4], [0.39, 7.33, 43.41], [0.27, 7.61, 41.49], [0.98, 9.28, 41.49], [-1.52, 8.04, 41.49], [-2.32, 6.19, 39.55], [0.39, 7.33, 39.55], [0.27, 7.61, 37.61], [0.98, 9.28, 37.61], [-1.52, 8.04, 37.61], [-2.32, 6.19, 35.67], [0.39, 7.33, 35.67], [0.27, 7.63, 33.73], [0.98, 9.3, 33.75], [-1.52, 8.05, 33.71], [-2.26, 6.23, 31.69], [0.45, 7.39, 31.79], [0.46, 7.71, 29.88], [1.07, 9.41, 29.97], [-1.29, 7.92, 29.69], [-1.02, 10.19, 47.16], [1.72, 11.28, 47.24], [1.59, 11.56, 45.39], [-4.3, 6.68, 45.38], [-0.22, 12.03, 45.38], [-1.01, 10.16, 43.4], [1.71, 11.29, 43.41], [1.58, 11.58, 41.49], [-4.29, 6.64, 41.49], [-0.2, 12.01, 41.49], [-1.0, 10.15, 39.55], [1.71, 11.3, 39.55], [1.58, 11.58, 37.61], [-4.29, 6.64, 37.61], [-0.2, 12.01, 37.61], [-1.0, 10.15, 35.67], [1.71, 11.3, 35.67], [1.57, 11.58, 33.78], [-4.3, 6.66, 33.76], [-0.21, 12.0, 33.75], [-1.08, 10.08, 31.63], [1.71, 11.33, 31.85], [1.61, 11.52, 30.03], [-4.26, 6.61, 29.93], [-0.14, 12.0, 29.93], [0.29, 0.93, 47.16], [-3.55, 8.63, 47.24], [-3.68, 8.91, 45.39], [3.61, 4.03, 45.38], [1.1, 2.78, 45.38], [0.31, 0.9, 43.4], [-3.56, 8.65, 43.41], [-3.69, 8.93, 41.49], [3.61, 3.99, 41.49], [1.12, 2.75, 41.49], [0.32, 0.9, 39.55], [-3.56, 8.66, 39.55], [-3.69, 8.93, 37.61], [3.61, 3.99, 37.61], [1.12, 2.75, 37.61], [0.32, 0.9, 35.67], [-3.56, 8.66, 35.67], [-3.7, 8.91, 33.74], [3.62, 3.98, 33.72], [1.12, 2.75, 33.75], [0.28, 0.85, 31.8], [-3.63, 8.63, 31.75], [-3.96, 8.83, 29.88], [3.43, 3.82, 29.79], [0.91, 2.71, 29.91], [1.61, 4.9, 47.16], [4.36, 5.99, 47.24], [4.22, 6.27, 45.39], [4.92, 8.0, 45.38], [2.41, 6.74, 45.38], [1.63, 4.87, 43.4], [4.35, 6.0, 43.41], [4.22, 6.29, 41.49], [4.93, 7.96, 41.49], [2.43, 6.72, 41.49], [1.63, 4.86, 39.55], [4.34, 6.01, 39.55], [4.22, 6.29, 37.61], [4.93, 7.96, 37.61], [2.43, 6.72, 37.61], [1.63, 4.86, 35.67], [4.34, 6.01, 35.67], [4.23, 6.26, 33.76], [4.93, 7.94, 33.74], [2.45, 6.7, 33.73], [1.64, 4.85, 31.79], [4.38, 5.97, 31.77], [4.26, 6.26, 29.92], [4.91, 7.94, 29.83], [2.49, 6.63, 29.93]], "largest_force_eV_per_A": 0.067}, "notes_on_the_results": {"warnings": ["Ag₂SiS₃'s bare levels, and so the dipole, are those of its partly filled plane, and may be far from a real surface's. So may the line-up, where the crystals hardly bond.", "In the slab of BaTiO₃, the elements' potentials have shifted from the bulk's by amounts that differ by 0.78 eV, and their mean places its edges.", "The joined cell has rearranged, moving an atom of Ag in Ag₂SiS₃ by 2.4 Å, and another search could end elsewhere.", "In the joined cell, through much of the slab of BaTiO₃, some distances between neighbours have changed by about 0.3 Å beyond any strain, so it may no longer have the structure that is named."]}, "run_times": ["structure search with the learned potential PET-MAD and D3 (221 atoms): 1,129 s on 16 vCPUs (AMD EPYC).", "r²SCAN+rVV10 potentials and edges of a bulk crystal in our DFT code, 2 runs (5 to 24 atoms): 7 to 13 s each on 16 vCPUs (AMD EPYC, Intel Xeon).", "HSE06 band edges of a bulk crystal in our DFT code (24 atoms): 30 s on 60 vCPUs (AMD EPYC).", "HSE06 band edges of a bulk crystal in our DFT code (5 atoms): 14 s on 16 vCPUs (Intel Xeon).", "r²SCAN+rVV10 relaxation of a slab in our DFT code, 7 runs (96 to 221 atoms): 62 to 3,162 s each on 16 vCPUs (AMD EPYC, Intel Xeon).", "r²SCAN+rVV10 single point of a slab in our DFT code, 7 runs (96 to 221 atoms): 21 to 224 s each on 16 vCPUs (AMD EPYC, Intel Xeon)."]}